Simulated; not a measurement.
{"material": "P4/nmm LaCuOS(101) on R-3c Al₂O₃(0001)", "family": "junctions of semiconductors and insulators", "design": {"substrate": "Al2O3", "film": "LaCuOS", "fit": 1}, "method": "One abrupt interface between two stoichiometric slabs in vacuum, at 0 K, with the film strained to the substrate. Indices are on the axes of each space group's standard setting. Each crystal was relaxed beforehand in r²SCAN+rVV10 in VASP. The learned potential PET-MAD ranked its faces and endings, and with D3 chose the arrangement, and but for magnetic metals and some other magnets set the film's thinning and inner displacements and each slab's far face, which DFT holds as they are. r²SCAN+rVV10 in our DFT code (PAW, 480 eV, dipole correction) relaxed up to 6 Å on each side of the interface, and the same atoms of each slab alone, for up to three pairs of endings. The values are those of the pair with the highest work of separation less the cost of its two cuts, which is the potential's less what the bare slabs gain in DFT. Band edges are those of the unstrained bulk crystals in HSE06, plus any spin–orbit shift from r²SCAN in VASP, lined up by the atoms' potentials in each slab's middle, and followed to the interface along any field there.", "check_against_measurements": {"summary": "The valence offsets were compared with published measurements on 103 pairs, whatever face was measured, and the conduction offsets on 40, many of them derived from measured gaps. They were 0.91 and 0.93 eV off (root mean square). Half of the valence offsets were within 0.38 eV, but 19 missed by over 1 eV, and the worst by 3.9 eV. Sorted afterwards, those with a face that is said to be made neutral by a partly filled plane, or with a warning of a field, did no better than predicting no change, and those with a gap of over 6 eV were about 1.2 eV off. The work and the dipole are unchecked. About a fifth of the library was added after this comparison: most of its magnets, ordered alloys and semimetals, every crystal of over 24 atoms, and those with Pr, Nd or a noble gas.", "properties": {"valence offset": {"bar": "missed, with a mean error in a change of 0.92 eV, against a bar of 0.35 and 1.76 for predicting no change", "least_change_taken_as_resolved": "0.95 eV"}, "conduction offset": {"bar": "missed, with a mean error in a change of 0.70 eV, against a bar of 0.35 and 1.42 for predicting no change", "least_change_taken_as_resolved": "0.95 eV"}}}, "known_limit": "Our DFT code often warns that a k-mesh, which is shifted off Γ, lacks the crystal's symmetry. For 107 bulk crystals with that warning, the HSE06 gaps were within 0.1 eV of VASP's. Its effect on the slabs is untested.", "warnings": ["Nothing tests how far the two crystals would react in time, or whether this interface could be grown. Other faces, endings or oxygen contents can give very different values."], "caution": "Some of these results are doubtful; see the notes after them.", "substrate": {"formula": "Al2O3", "space_group": "R-3c", "lattice_lengths_A": [4.749, 4.749, 12.952], "face": "(0001)", "cells_in_the_ending": 1, "outer_planes_before_relaxing": "Al, O₃ at 0.8 Å, Al at 1.7 Å, Al at 2.2 Å", "on_the_relaxed_bare_face": "each element's outermost atom lies at a depth of 0.0 Å for Al and 0.2 Å for O", "hse06_gap_eV": 8.2, "r2scan_rvv10_gap_without_spin_orbit_coupling_eV": 7.18, "spin_orbit_coupling_included": false, "bare_ionisation_energy_eV": 7.6, "bare_electron_affinity_eV": -0.59}, "film": {"formula": "LaCuOS", "space_group": "P4/nmm", "lattice_lengths_A": [3.965, 3.965, 8.464], "face": "(101)", "cells_in_the_ending": 1, "outer_planes_before_relaxing": "La, CuO at 0.5 Å, S at 1.1 Å, S at 1.8 Å", "on_the_relaxed_bare_face": "each element's outermost atom lies at a depth of 0.0 Å for La, 0.2 Å for O, 0.9 Å for S and 1.0 Å for Cu", "note": "The lattice lengths are the unstrained crystal's, and the bare levels the strained film's.", "hse06_gap_eV": 2.86, "r2scan_rvv10_gap_without_spin_orbit_coupling_eV": 1.91, "spin_orbit_coupling_included": true, "bare_ionisation_energy_eV": 3.43, "bare_electron_affinity_eV": 0.58}, "fit": "2 cells of LaCuOS(101) on 4 of Al₂O₃(0001), with [010] along [10-10], in 78.1 Å² and 256 atoms; the film is strained by +3.7% and +1.6% in the plane and −1.6% along its normal", "values": {"valence_offset_eV": 3.6, "conduction_offset_eV": -1.74, "work_of_separation_J_per_m2": 1.66, "shortest_distance_across_A": 1.76, "interface_dipole_eV": -0.57, "alignment": "straddling (type I), with the lower conduction edge in LaCuOS and the higher valence edge in LaCuOS"}, "standard_errors": {}, "definitions": {"valence_offset_eV": "The film's valence edge less the substrate's.", "conduction_offset_eV": "The film's conduction edge less the substrate's.", "work_of_separation_J_per_m2": "The energy to part the interface into two relaxed slabs, with the film still strained.", "shortest_distance_across_A": "The shortest distance between an atom of the substrate and one of the film.", "interface_dipole_eV": "How far joining raises the film's levels against the substrate's, from where a common vacuum level puts them."}, "search": ["the learned potential PET-MAD, with D3's dispersion, relaxed 32 placings of 2 pairs of endings, and has a work of separation of 1.67 J/m² for this one", "Al₂O₃ ends, before relaxing and in one cell of its face, in Al, O₃ at 0.8 Å, Al at 1.7 Å, Al at 2.2 Å", "LaCuOS ends, before relaxing and in one cell of its face, in La, CuO at 0.5 Å, S at 1.1 Å, S at 1.8 Å"], "other_endings": ["in the same DFT with LaCuOS ending in S, CuO at 0.6 Å, La at 1.1 Å, La at 1.8 Å, which ranks 0.32 J/m² behind: valence offset +2.35 eV, conduction offset −2.99 eV, dipole −0.16 eV and work of separation 1.29 J/m², with a bare ionisation energy of 5.10 eV for LaCuOS and O–Al nearest across (its joined cell's furthest atom, of La, moved 1.33 Å; less sure, for a rearranged joined cell)"], "bonding": "shortest distance across 1.76 Å (O–Al, the film's atom first); contacts within 1.17 times their covalent radii and 0.7 Å of both atoms' shortest: O–Al 1.3 per nm² at 1.76 Å, S–Al 1.3 per nm² at 2.31 Å, La–O 7.7 per nm² at 2.51–3.01 Å", "structure": {"cell_A": [[0.0, 8.226, 0.0], [-9.498, 0.0, 0.0], [0.0, 0.0, 51.2]], "symbols": "Al O O O Al Al O O O Al Al O O O Al Al O O O Al Al O O O Al Al O O O Al Al O O O Al Al O O O Al Al O O O Al Al O O O Al Al O O O Al Al O O O Al Al O O O Al Al O O O Al Al O O O Al Al O O O Al Al O O O Al Al O O O Al Al O O O Al Al O O O Al Al O O O Al Al O O O Al Al O O O Al Al O O O Al Al O O O Al Al O O O Al Al O O O Al Al O O O Al Al O O O Al Al O O O Al Al O O O Al Al O O O Al La Cu O S S Cu O La La Cu O S S Cu O La La Cu O S S Cu O La La Cu O S S Cu O La La Cu O S S Cu O La La Cu O S S Cu O La La Cu O S S Cu O La La Cu O S S Cu O La La Cu O S S Cu O La La Cu O S S Cu O La La Cu O S S Cu O La La Cu O S S Cu O La", "substrate_atoms": 160, "positions_from_the_learned_potential_A": [[-4.75, 2.74, 6.74], [-3.95, 1.27, 6.93], [-3.87, 4.17, 6.93], [-1.68, 2.78, 6.93], [-2.37, 1.37, 7.81], [-7.12, 4.11, 8.08], [-3.11, 0.09, 9.08], [-0.9, 1.37, 9.08], [-3.11, 2.65, 9.08], [-4.75, 2.74, 9.95], [-2.37, 1.37, 10.41], [-4.02, 4.0, 11.25], [-6.2, 2.74, 11.25], [-4.02, 1.48, 11.25], [-2.37, 4.11, 12.09], [-4.75, 2.74, 12.57], [-3.1, 2.85, 13.41], [-5.67, 4.11, 13.41], [-0.73, 1.26, 13.41], [-2.37, 1.37, 14.25], [-4.75, 0.0, 14.73], [-1.65, 2.63, 15.57], [-3.83, 1.37, 15.57], [-1.65, 0.11, 15.57], [-4.75, 2.74, 16.41], [-2.37, 1.37, 16.89], [-5.48, 1.48, 17.73], [-3.29, 2.74, 17.73], [-5.48, 4.0, 17.73], [-2.4, 4.15, 18.59], [-4.73, 2.73, 19.06], [-4.0, 1.27, 19.92], [-3.81, 4.11, 19.93], [-1.5, 2.79, 20.02], [-2.4, 1.32, 20.98], [-4.75, 8.19, 21.21], [-3.17, 0.07, 22.08], [-0.8, 1.31, 22.06], [-3.08, 2.7, 22.06], [-4.74, 2.72, 22.44], [-7.12, 6.86, 6.74], [-6.32, 5.38, 6.93], [-6.25, 0.06, 6.93], [-4.05, 6.89, 6.93], [-4.75, 5.48, 7.81], [-9.5, 8.23, 8.08], [-5.49, 4.2, 9.08], [-3.27, 5.48, 9.08], [-5.49, 6.76, 9.08], [-7.12, 6.85, 9.95], [-4.75, 5.48, 10.41], [-6.4, 8.11, 11.25], [-8.58, 6.85, 11.25], [-6.4, 5.6, 11.25], [-4.75, 8.23, 12.09], [-7.12, 6.85, 12.57], [-5.48, 6.97, 13.41], [-8.04, 8.23, 13.41], [-3.1, 5.37, 13.41], [-4.75, 5.48, 14.25], [-7.12, 4.11, 14.73], [-4.02, 6.74, 15.57], [-6.2, 5.48, 15.57], [-4.02, 4.22, 15.57], [-7.12, 6.85, 16.41], [-4.75, 5.48, 16.89], [-7.85, 5.6, 17.73], [-5.67, 6.85, 17.73], [-7.85, 8.11, 17.73], [-4.75, 0.0, 18.59], [-7.11, 6.85, 19.06], [-6.41, 5.36, 19.91], [-6.22, 0.02, 19.89], [-4.04, 6.94, 19.91], [-4.75, 5.51, 20.99], [-7.08, 4.11, 21.21], [-5.53, 4.18, 22.09], [-3.22, 5.48, 22.11], [-5.5, 6.81, 22.06], [-7.1, 6.89, 22.7], [-9.5, 2.74, 6.74], [-8.69, 1.27, 6.93], [-8.62, 4.17, 6.93], [-6.43, 2.78, 6.93], [-7.12, 1.37, 7.81], [-2.37, 4.11, 8.08], [-7.86, 0.09, 9.08], [-5.65, 1.37, 9.08], [-7.86, 2.65, 9.08], [-9.5, 2.74, 9.95], [-7.12, 1.37, 10.41], [-8.77, 4.0, 11.25], [-1.45, 2.74, 11.25], [-8.77, 1.48, 11.25], [-7.12, 4.11, 12.09], [-9.5, 2.74, 12.57], [-7.85, 2.85, 13.41], [-0.92, 4.11, 13.41], [-5.48, 1.26, 13.41], [-7.12, 1.37, 14.25], [-9.5, 0.0, 14.73], [-6.4, 2.63, 15.57], [-8.58, 1.37, 15.57], [-6.4, 0.11, 15.57], [-0.0, 2.74, 16.41], [-7.12, 1.37, 16.89], [-0.73, 1.48, 17.73], [-8.04, 2.74, 17.73], [-0.73, 4.0, 17.73], [-7.08, 4.12, 18.58], [-9.5, 2.74, 18.89], [-8.79, 1.36, 19.94], [-8.68, 4.05, 19.97], [-6.39, 2.84, 19.9], [-7.08, 1.36, 20.9], [-0.02, 8.16, 21.14], [-7.92, 0.08, 21.98], [-5.62, 1.31, 22.08], [-7.9, 2.68, 21.99], [-0.04, 2.74, 21.34], [-2.37, 6.86, 6.74], [-1.57, 5.38, 6.93], [-1.5, 0.06, 6.93], [-8.8, 6.89, 6.93], [-9.5, 5.48, 7.81], [-4.75, 8.23, 8.08], [-0.74, 4.2, 9.08], [-8.02, 5.48, 9.08], [-0.74, 6.76, 9.08], [-2.37, 6.85, 9.95], [-0.0, 5.48, 10.41], [-1.65, 8.11, 11.25], [-3.83, 6.85, 11.25], [-1.65, 5.6, 11.25], [-0.0, 8.23, 12.09], [-2.37, 6.85, 12.57], [-0.73, 6.97, 13.41], [-3.29, 8.23, 13.41], [-7.85, 5.37, 13.41], [-0.0, 5.48, 14.25], [-2.37, 4.11, 14.73], [-8.77, 6.74, 15.57], [-1.45, 5.48, 15.57], [-8.77, 4.22, 15.57], [-2.37, 6.85, 16.41], [-9.5, 5.48, 16.89], [-3.1, 5.6, 17.73], [-0.92, 6.85, 17.73], [-3.1, 8.11, 17.73], [-0.01, 8.2, 18.55], [-2.4, 6.86, 19.07], [-1.64, 5.37, 19.89], [-1.46, 8.22, 19.9], [-8.78, 6.95, 19.88], [-0.02, 5.52, 20.88], [-2.4, 4.16, 21.25], [-0.76, 4.2, 22.04], [-7.97, 5.46, 22.05], [-0.72, 6.79, 22.08], [-2.38, 6.89, 22.71], [-6.13, 7.15, 44.46], [-2.71, 7.15, 43.5], [-7.11, 0.98, 44.27], [-3.83, 0.98, 43.61], [-0.54, 7.16, 42.8], [-1.73, 0.99, 42.17], [-6.65, 7.15, 42.34], [-7.83, 0.98, 41.93], [-4.67, 7.15, 41.01], [-1.05, 7.16, 40.51], [-5.83, 0.98, 40.57], [-2.34, 0.98, 39.91], [-8.5, 7.15, 39.33], [-0.24, 0.99, 38.78], [-5.0, 7.15, 38.76], [-6.1, 0.98, 38.23], [-2.99, 7.16, 37.55], [-8.87, 7.16, 36.99], [-4.1, 0.98, 37.02], [-0.6, 0.99, 36.44], [-6.8, 7.15, 35.8], [-8.03, 0.99, 35.25], [-3.29, 7.15, 35.23], [-4.39, 0.98, 34.7], [-1.28, 7.16, 34.02], [-7.16, 7.16, 33.46], [-2.39, 0.98, 33.49], [-8.39, 0.99, 32.91], [-5.09, 7.15, 32.27], [-6.32, 0.99, 31.72], [-1.58, 7.15, 31.7], [-2.68, 0.98, 31.16], [-9.07, 7.16, 30.49], [-5.45, 7.16, 29.93], [-0.68, 0.98, 29.95], [-6.68, 0.99, 29.38], [-3.36, 7.16, 28.74], [-4.66, 0.96, 28.16], [-9.38, 7.16, 28.17], [-0.96, 0.99, 27.67], [-7.36, 7.12, 26.84], [-4.03, 7.15, 26.48], [-8.48, 0.91, 26.39], [-5.14, 1.0, 25.82], [-1.97, 7.07, 24.96], [-2.98, 1.05, 25.15], [-7.7, 7.03, 24.35], [-8.75, 1.14, 24.11], [-6.13, 3.04, 44.46], [-2.71, 3.04, 43.5], [-7.11, 5.09, 44.27], [-3.83, 5.09, 43.61], [-0.54, 3.04, 42.8], [-1.73, 5.1, 42.17], [-6.65, 3.04, 42.34], [-7.83, 5.1, 41.93], [-4.67, 3.04, 41.01], [-1.05, 3.05, 40.51], [-5.83, 5.1, 40.57], [-2.34, 5.1, 39.91], [-8.5, 3.04, 39.33], [-0.24, 5.1, 38.78], [-5.0, 3.04, 38.76], [-6.1, 5.09, 38.23], [-2.99, 3.05, 37.55], [-8.87, 3.05, 36.99], [-4.1, 5.1, 37.02], [-0.6, 5.1, 36.44], [-6.8, 3.04, 35.8], [-8.03, 5.1, 35.25], [-3.29, 3.04, 35.23], [-4.39, 5.09, 34.7], [-1.28, 3.05, 34.02], [-7.16, 3.05, 33.46], [-2.39, 5.1, 33.49], [-8.39, 5.1, 32.91], [-5.09, 3.04, 32.27], [-6.32, 5.1, 31.72], [-1.58, 3.04, 31.7], [-2.68, 5.09, 31.16], [-9.07, 3.05, 30.49], [-5.45, 3.05, 29.93], [-0.68, 5.1, 29.95], [-6.68, 5.1, 29.38], [-3.36, 3.03, 28.82], [-4.63, 5.1, 28.21], [-9.35, 3.04, 28.18], [-1.01, 5.09, 27.7], [-7.33, 3.07, 26.9], [-3.99, 3.01, 26.59], [-8.56, 5.16, 26.44], [-5.13, 5.08, 25.91], [-1.77, 2.98, 25.27], [-3.0, 4.92, 25.18], [-7.92, 3.11, 24.72], [-9.12, 4.96, 24.2]], "relaxed_positions_A": [[-4.75, 2.74, 6.74], [-3.95, 1.27, 6.93], [-3.87, 4.17, 6.93], [-1.68, 2.78, 6.93], [-2.37, 1.37, 7.81], [-7.12, 4.11, 8.08], [-3.11, 0.09, 9.08], [-0.9, 1.37, 9.08], [-3.11, 2.65, 9.08], [-4.75, 2.74, 9.95], [-2.37, 1.37, 10.41], [-4.02, 4.0, 11.25], [-6.2, 2.74, 11.25], [-4.02, 1.48, 11.25], [-2.37, 4.11, 12.09], [-4.75, 2.74, 12.57], [-3.1, 2.85, 13.41], [-5.67, 4.11, 13.41], [-0.73, 1.26, 13.41], [-2.37, 1.37, 14.25], [-4.75, 0.0, 14.73], [-1.65, 2.63, 15.57], [-3.83, 1.37, 15.57], [-1.65, 0.11, 15.57], [-4.75, 2.74, 16.41], [-2.37, 1.37, 16.89], [-5.48, 1.48, 17.73], [-3.29, 2.74, 17.73], [-5.48, 4.0, 17.73], [-2.4, 4.15, 18.6], [-4.74, 2.73, 19.07], [-4.0, 1.27, 19.92], [-3.81, 4.11, 19.92], [-1.51, 2.79, 20.02], [-2.41, 1.32, 20.99], [-4.75, 8.2, 21.22], [-3.17, 0.07, 22.08], [-0.81, 1.31, 22.05], [-3.09, 2.7, 22.06], [-4.73, 2.72, 22.51], [-7.12, 6.86, 6.74], [-6.32, 5.38, 6.93], [-6.25, 0.06, 6.93], [-4.05, 6.89, 6.93], [-4.75, 5.48, 7.81], [-9.5, 8.23, 8.08], [-5.49, 4.2, 9.08], [-3.27, 5.48, 9.08], [-5.49, 6.76, 9.08], [-7.12, 6.85, 9.95], [-4.75, 5.48, 10.41], [-6.4, 8.11, 11.25], [-8.58, 6.85, 11.25], [-6.4, 5.6, 11.25], [-4.75, 8.23, 12.09], [-7.12, 6.85, 12.57], [-5.48, 6.97, 13.41], [-8.04, 8.23, 13.41], [-3.1, 5.37, 13.41], [-4.75, 5.48, 14.25], [-7.12, 4.11, 14.73], [-4.02, 6.74, 15.57], [-6.2, 5.48, 15.57], [-4.02, 4.22, 15.57], [-7.12, 6.85, 16.41], [-4.75, 5.48, 16.89], [-7.85, 5.6, 17.73], [-5.67, 6.85, 17.73], [-7.85, 8.11, 17.73], [-4.75, 0.0, 18.6], [-7.1, 6.85, 19.07], [-6.4, 5.35, 19.91], [-6.22, 0.02, 19.89], [-4.04, 6.94, 19.91], [-4.75, 5.51, 20.99], [-7.08, 4.11, 21.22], [-5.52, 4.17, 22.09], [-3.22, 5.48, 22.11], [-5.5, 6.81, 22.07], [-7.1, 6.89, 22.71], [-9.5, 2.74, 6.74], [-8.69, 1.27, 6.93], [-8.62, 4.17, 6.93], [-6.43, 2.78, 6.93], [-7.12, 1.37, 7.81], [-2.37, 4.11, 8.08], [-7.86, 0.09, 9.08], [-5.65, 1.37, 9.08], [-7.86, 2.65, 9.08], [-9.5, 2.74, 9.95], [-7.12, 1.37, 10.41], [-8.77, 4.0, 11.25], [-1.45, 2.74, 11.25], [-8.77, 1.48, 11.25], [-7.12, 4.11, 12.09], [-9.5, 2.74, 12.57], [-7.85, 2.85, 13.41], [-0.92, 4.11, 13.41], [-5.48, 1.26, 13.41], [-7.12, 1.37, 14.25], [-9.5, 0.0, 14.73], [-6.4, 2.63, 15.57], [-8.58, 1.37, 15.57], [-6.4, 0.11, 15.57], [0.0, 2.74, 16.41], [-7.12, 1.37, 16.89], [-0.73, 1.48, 17.73], [-8.04, 2.74, 17.73], [-0.73, 4.0, 17.73], [-7.08, 4.12, 18.59], [-9.5, 2.74, 18.89], [-8.79, 1.36, 19.94], [-8.68, 4.05, 19.97], [-6.39, 2.84, 19.9], [-7.08, 1.36, 20.9], [-0.02, 8.16, 21.15], [-7.91, 0.07, 21.99], [-5.62, 1.32, 22.08], [-7.9, 2.67, 21.99], [-0.04, 2.74, 21.36], [-2.37, 6.86, 6.74], [-1.57, 5.38, 6.93], [-1.5, 0.06, 6.93], [-8.8, 6.89, 6.93], [-9.5, 5.48, 7.81], [-4.75, 8.23, 8.08], [-0.74, 4.2, 9.08], [-8.02, 5.48, 9.08], [-0.74, 6.76, 9.08], [-2.37, 6.85, 9.95], [-0.0, 5.48, 10.41], [-1.65, 8.11, 11.25], [-3.83, 6.85, 11.25], [-1.65, 5.6, 11.25], [0.0, 8.23, 12.09], [-2.37, 6.85, 12.57], [-0.73, 6.97, 13.41], [-3.29, 8.23, 13.41], [-7.85, 5.37, 13.41], [0.0, 5.48, 14.25], [-2.37, 4.11, 14.73], [-8.77, 6.74, 15.57], [-1.45, 5.48, 15.57], [-8.77, 4.22, 15.57], [-2.37, 6.85, 16.41], [-9.5, 5.48, 16.89], [-3.1, 5.6, 17.73], [-0.92, 6.85, 17.73], [-3.1, 8.11, 17.73], [-0.01, 8.2, 18.56], [-2.4, 6.86, 19.08], [-1.64, 5.37, 19.89], [-1.46, 8.23, 19.9], [-8.78, 6.95, 19.88], [-0.02, 5.52, 20.89], [-2.41, 4.16, 21.25], [-0.76, 4.2, 22.04], [-7.97, 5.46, 22.05], [-0.73, 6.79, 22.09], [-2.39, 6.89, 22.72], [-6.13, 7.15, 44.51], [-2.71, 7.15, 43.55], [-7.11, 0.98, 44.32], [-3.83, 0.98, 43.66], [-0.54, 7.16, 42.85], [-1.73, 0.99, 42.22], [-6.64, 7.15, 42.39], [-7.83, 0.98, 41.98], [-4.67, 7.15, 41.06], [-1.05, 7.16, 40.56], [-5.82, 0.98, 40.62], [-2.34, 0.98, 39.96], [-8.5, 7.15, 39.39], [-0.24, 0.99, 38.83], [-5.0, 7.15, 38.81], [-6.1, 0.98, 38.28], [-2.99, 7.16, 37.6], [-8.86, 7.16, 37.04], [-4.1, 0.98, 37.07], [-0.6, 0.99, 36.49], [-6.79, 7.15, 35.85], [-8.03, 0.99, 35.3], [-3.29, 7.15, 35.28], [-4.39, 0.98, 34.75], [-1.28, 7.16, 34.07], [-7.16, 7.16, 33.51], [-2.39, 0.98, 33.54], [-8.39, 0.99, 32.96], [-5.09, 7.15, 32.32], [-6.32, 0.99, 31.77], [-1.58, 7.15, 31.75], [-2.68, 0.98, 31.22], [-9.07, 7.16, 30.54], [-5.45, 7.16, 29.98], [-0.68, 0.98, 30.01], [-6.68, 0.99, 29.43], [-3.35, 7.17, 28.77], [-4.69, 0.93, 28.17], [-9.38, 7.15, 28.19], [-0.97, 0.99, 27.72], [-7.36, 7.12, 26.86], [-3.97, 7.14, 26.48], [-8.5, 0.91, 26.4], [-5.14, 1.0, 25.84], [-1.98, 7.05, 24.99], [-3.0, 1.06, 25.15], [-7.7, 7.03, 24.35], [-8.76, 1.13, 24.13], [-6.13, 3.04, 44.51], [-2.71, 3.04, 43.55], [-7.11, 5.09, 44.32], [-3.83, 5.09, 43.66], [-0.54, 3.04, 42.85], [-1.73, 5.1, 42.22], [-6.64, 3.04, 42.39], [-7.83, 5.1, 41.98], [-4.67, 3.04, 41.06], [-1.05, 3.04, 40.56], [-5.82, 5.09, 40.62], [-2.34, 5.1, 39.96], [-8.5, 3.04, 39.39], [-0.24, 5.1, 38.83], [-5.0, 3.04, 38.81], [-6.1, 5.09, 38.28], [-2.99, 3.04, 37.6], [-8.86, 3.05, 37.04], [-4.1, 5.1, 37.07], [-0.6, 5.1, 36.49], [-6.79, 3.04, 35.85], [-8.03, 5.1, 35.3], [-3.29, 3.04, 35.28], [-4.39, 5.09, 34.75], [-1.28, 3.04, 34.07], [-7.16, 3.05, 33.51], [-2.39, 5.1, 33.54], [-8.39, 5.1, 32.96], [-5.09, 3.04, 32.32], [-6.32, 5.1, 31.77], [-1.58, 3.04, 31.75], [-2.68, 5.09, 31.22], [-9.07, 3.04, 30.54], [-5.45, 3.05, 29.98], [-0.68, 5.1, 30.01], [-6.68, 5.1, 29.43], [-3.35, 3.04, 28.85], [-4.66, 5.09, 28.23], [-9.36, 3.03, 28.21], [-1.02, 5.08, 27.75], [-7.35, 3.07, 26.92], [-4.01, 2.97, 26.63], [-8.57, 5.15, 26.46], [-5.12, 5.08, 25.94], [-1.76, 2.96, 25.25], [-3.03, 4.85, 25.19], [-7.92, 3.11, 24.71], [-9.12, 4.96, 24.22]], "largest_force_eV_per_A": 0.025}, "notes_on_the_results": {"warnings": ["In the slab of LaCuOS, the elements' potentials have shifted from the bulk's by amounts that differ by 0.49 eV, and their mean places its edges.", "The joined cell has rearranged, moving an atom of Al in Al₂O₃ by 1.5 Å, and another search could end elsewhere."]}, "run_times": ["structure search with the learned potential PET-MAD and D3 (256 atoms): 591 s on 16 vCPUs (AMD EPYC).", "r²SCAN+rVV10 potentials and edges of a bulk crystal in our DFT code, 2 runs (8 to 10 atoms): 4 to 8 s each on 16 vCPUs (AMD EPYC).", "HSE06 band edges of a bulk crystal in our DFT code, 2 runs (8 to 10 atoms): 9 to 20 s each on 16 vCPUs (AMD EPYC, Intel Xeon).", "r²SCAN+rVV10 relaxation of a slab in our DFT code, 5 runs (96 to 256 atoms): 68 to 773 s each on 16 vCPUs (AMD EPYC, Intel Xeon).", "r²SCAN+rVV10 single point of a slab in our DFT code, 5 runs (96 to 256 atoms): 49 to 822 s each on 16 vCPUs (AMD EPYC, Intel Xeon)."]}